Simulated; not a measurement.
{"formula": "Ba9SrTi10O30", "space_group": "P4", "property": "relaxed structure and ground state", "method": {"name": "PBE+D3", "program": "dft", "in_general": "The crystal is relaxed with density functional theory in a plane-wave PAW code, using PBE+D3, with spin. That is PBE, a GGA functional, with the D3(BJ) correction for dispersion forces. DFT starts from a learned potential's guess (PET-MAD or PET-OMat) where that lies near the starting structure, and from the starting structure too where the guess goes far. A few collinear magnetic orders are tried wherever a moment survives, and the relaxation keeps the starting symmetry unless such an order lowers it. All this is at 0 K, for perfectly ordered crystals, without zero-point energy, spin–orbit coupling or a Hubbard U.", "caveats": ["The real crystal has Ba and Sr at random. This is an ordered model of it, in a supercell of ten formula units."]}, "values": {"volume_Å3_per_atom": 12.83, "density_g_per_cm3": 5.91, "formation_energy_eV_per_atom": -3.192, "band_gap_eV": 1.87, "magnetic_order": "none"}, "structure": {"cell": {"a": 8.871, "c": 8.151}, "sites": [["Ba", "1a", 0, 0, 0], ["Ba", "4d", 0.1995, 0.4007, -0.0004], ["Ba", "4d", 0.1997, 0.4004, 0.5001], ["Sr", "1a", 0, 0, 0.4927], ["Ti", "1b", 0.5, 0.5, 0.2419], ["Ti", "1b", 0.5, 0.5, 0.7415], ["Ti", "4d", 0.0998, 0.7012, 0.2431], ["Ti", "4d", 0.0994, 0.7021, 0.7401], ["O", "1b", 0.5, 0.5, 0.0162], ["O", "1b", 0.5, 0.5, 0.5162], ["O", "2c", 0, 0.5, 0.2615], ["O", "2c", 0, 0.5, 0.7581], ["O", "4d", 0.0986, 0.1976, 0.2639], ["O", "4d", 0.0991, 0.1988, 0.759], ["O", "4d", 0.0995, 0.7012, 0.0173], ["O", "4d", 0.0989, 0.7048, 0.5153], ["O", "4d", 0.3004, 0.6011, 0.2606], ["O", "4d", 0.3, 0.6011, 0.7596]], "relaxed_in": "PBE+D3", "starting_structure": "a guess, made by putting Sr on some of the Ba sites of a supercell of BaTiO3", "before_relaxation": {"space_group": "P4", "cell": {"a": 8.901, "c": 8.027}, "sites": [["Ba", "1a", 0, 0, 0], ["Ba", "4d", 0.2, 0.4, 0], ["Ba", "4d", 0.2, 0.4, 0.5], ["Sr", "1a", 0, 0, 0.5], ["Ti", "1b", 0.5, 0.5, 0.239], ["Ti", "1b", 0.5, 0.5, 0.739], ["Ti", "4d", 0.1, 0.7, 0.239], ["Ti", "4d", 0.1, 0.7, 0.739], ["O", "1b", 0.5, 0.5, 0.0105], ["O", "1b", 0.5, 0.5, 0.5105], ["O", "2c", 0, 0.5, 0.256], ["O", "2c", 0, 0.5, 0.756], ["O", "4d", 0.1, 0.2, 0.256], ["O", "4d", 0.1, 0.2, 0.756], ["O", "4d", 0.1, 0.7, 0.0105], ["O", "4d", 0.1, 0.7, 0.5105], ["O", "4d", 0.3, 0.6, 0.256], ["O", "4d", 0.3, 0.6, 0.756]]}}, "notes_on_the_results": {"notes": ["Relaxed Ba₉SrTi₁₀O₃₀: space group P4, 50 atoms in the primitive cell, 12.83 Å³ per atom, 5.91 g/cm³", "Neighbours: Ba1, Ba2 and Ba3 have 12 O at 2.77 to 2.95 Å [BaO₁₂ cuboctahedron]. Sr has 12 O (4 at 2.70, 4 at 2.77 and 4 at 2.93 Å) [SrO₁₂ cuboctahedron]. Ti1, Ti2 and Ti4 have 6 O (5 at 1.83 to 2.00 and 1 at 2.24 to 2.26 Å) [TiO₆ octahedron, uneven bonds, angles 85 to 95°]. Ti3 has 6 O at 1.84 to 2.22 Å [TiO₆ octahedron, uneven bonds, angles 84 to 95°]. O1, O2 and O7 have 2 Ti (1 at 1.84 and 1 at 2.24 to 2.26 Å) (180° apart) and 4 Ba at 2.80 to 2.82 Å. O3, O4, O9 and O10 have 2 Ti at 1.99 to 2.00 Å (171 to 172° apart) and 4 Ba at 2.77 to 2.91 Å. O5 and O6 have 2 Ti at 1.97 to 1.98 Å (170 to 171° apart), 1 Sr at 2.70 to 2.93 Å and 3 Ba at 2.78 to 2.95 Å. O8 has 2 Ti at 1.83 and 2.22 Å (178° apart), 1 Sr at 2.77 Å and 3 Ba (2 at 2.81 and 1 at 2.85 Å). The shortest Ba–Ti distance is 3.42 Å, Sr–Ti 3.44 Å, Ti–Ti 3.94 Å, Ba–Ba 3.95 Å and Ba–Sr 3.97 Å.", "Formation energy: −3.192 eV per atom, from bcc Ba (space group Im-3m), fcc Sr (space group Fm-3m), ω-Ti (space group P6/mmm; PBE+D3 puts this form 15 meV per atom lower than hcp Ti) and O₂ molecules.", "Magnetism: no moments survive from a start with parallel spins.", "Band gap (PBE+D3): 1.87 eV. Whether it is direct is left open, since the calculated cell is nearly 10 copies of a smaller one, whose bands it folds together."]}, "run_times": {"this_calculation": ["The learned potential PET-MAD, first guess at the structure, which DFT may not use (50 atoms): 13 s on 4 vCPUs (AMD EPYC).", "PBE+D3 single point, 2 runs (50 atoms): 9 s (54 k-points) and 24 s (3×3×3 k-mesh, spin-polarised) on 16 vCPUs (AMD EPYC).", "PBE+D3 relaxation (50 atoms, 3×3×3 k-mesh, 6 steps): 85 s on 16 vCPUs (AMD EPYC).", "PBE+D3 single point with band energies, 6 runs (50 atoms, 3×3×3 k-mesh): from 15 s (bands at 6 k-points) to 63 s (bands at 31 k-points) on 16 vCPUs, summing to 3.5 min.", "s-dftd3, D3 dispersion energies at several volumes (50 atoms): 1 s on 4 vCPUs (AMD EPYC).", "Together these used 89 vCPU-minutes."]}}